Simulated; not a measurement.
{"formula": "Na2MoF8", "space_group": "P1", "property": "orbital make-up of the electronic states", "method": {"name": "r²SCAN, with Löwdin's projections of the states", "program": "our DFT code", "known_error": "In our tests on 61 crystals, our DFT code and VASP agreed within 0.05 eV on a centre and 1 point on a share nine times in ten, but another choice of orbitals often changes a share by 10 to 60% of itself, and typically moves a centre by 0.1 eV, or by 0.3 for an early metal's d and 0.7 for a metal's p."}, "notes": ["Our DFT code projects the states on free atoms' orbitals, made orthogonal by Löwdin's method, and our own script averages over energy, so counts and shares are approximate.", "A shell's centre is the mean energy of the middle 80% of its filled states, over all its element's atoms, and its marks are the means around their 10% and 90% points. Its count includes its share of the bonds, so a formally empty shell has one too.", "What a shell has below the lowest energy that is counted, as in the 2s bands of N, O and F, is left out, so its count can be short.", "Energies are from the valence-band top, and states are counted down to −12 eV. A shell may have gaps between its marks, so its centre is a mean and needn't be a level. Weight in a distant band can pull a mark far out, and the centre too.", "The shares of the highest filled and the lowest empty state are means over any states that are degenerate with them. Those within 0.3 eV can differ, since a flatter band nearby can outweigh that state.", "The rest of the states lies in shells that aren't named, such as most elements' outer s, or in no orbital, as between the atoms. Most metals' empty p shells aren't projected on, so their neighbours' counts and shares take in part of that weight.", "The remaining notes are on the crystal's structure and ground state.", "The gap of a halide in r²SCAN is typically 25 to 35% too narrow, by our tests."], "caution": "The crystal's structure or ground state is in some doubt; see the notes after the results.", "structure": {"cell": {"a": 5.108, "b": 5.18, "c": 6.355, "alpha": 113.78, "beta": 108.56, "gamma": 97.23}, "sites": [["Na", "1a", 0, 0, 0], ["Na", "1a", 0.5787, 0.6959, 0.3248], ["Mo", "1a", 0.1957, 0.3461, 0.6518], ["F", "1a", 0.2108, 0.6474, -0.0228], ["F", "1a", 0.3162, 0.0143, 0.5071], ["F", "1a", 0.2808, 0.3916, 0.3824], ["F", "1a", 0.4099, 0.2622, 0.9238], ["F", "1a", 0.5622, 0.6225, 0.8032], ["F", "1a", 0.864, 0.0769, 0.3221], ["F", "1a", 0.9009, 0.1505, 0.7076], ["F", "1a", 0.9769, 0.5965, 0.5847]], "relaxed_in": "r²SCAN", "starting_structure": "a guess, made by putting other elements into another crystal's structure, and relaxing or resizing it with learned potentials"}, "values": {"filled_shells": {"Mo 4d": {"electrons_per_atom": 2.9, "centre_eV": -4.61, "lower_mark_eV": -5.2, "upper_mark_eV": -3.9}, "F 2p": {"electrons_per_atom": 5.5, "centre_eV": -2.07, "lower_mark_eV": -4.5, "upper_mark_eV": -0.4}}, "shares_within_0.3_eV_of_the_valence_band_top_percent": {"F 2p": 100}, "shares_within_0.3_eV_of_the_conduction_band_bottom_percent": {"Mo 4d": 64, "F 2p": 31, "the rest": 5}, "shares_of_the_highest_filled_state_percent": {"F 2p": 100}, "shares_of_the_lowest_empty_state_percent": {"Mo 4d": 63, "F 2p": 30, "the rest": 7}}, "ground_state": {"method": "r²SCAN", "program": "our DFT code", "energy_above_hull_meV_per_atom": 0, "magnetic_order": "none"}, "notes_on_the_results": {"notes": ["The remaining notes are on the crystal's structure and ground state.", "The crystal's relaxation moved far from the starting structure."]}, "run_times": {"this_property": ["Our DFT code, r²SCAN single point with density of states (11 atoms, 180 k-points, 1,584-point k-mesh for the density of states): 97 s on 16 vCPUs (Intel Xeon)."]}}